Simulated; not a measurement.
{"property": "segregation of a dopant, solute or vacancy to a planar fault", "host": "Rh", "host_structure": "fcc", "fault": "top of the slip by 1/6[1 1 -2] on (1 1 1)", "guest": "S on a site of Rh", "series": ["Guests on sites of Rh at the top of the slip by 1/6[1 1 -2] on (1 1 1) in fcc Rh"], "definition": "A segregation energy is that of the cell with the guest at a site, less that with it at the reference, 9.9 Å from the fault's middle. A negative one means that the fault binds the guest. The crystal has slipped by 0.56 of the vector, where its energy is highest, so a negative one lowers the barrier to slip.", "method": "r²SCAN, with plane waves and PAW, in a fixed periodic cell of 120 sites, in which the faults lie 22 Å apart and the guest 9.3 Å from its images. The learned potential PET-MAD, which knows no charge, relaxed 15 starts, with the guest or its neighbours pushed off each site. r²SCAN relaxed every atom, from each ideal site and from a form off it, keeping each start's symmetry, with each atomic plane's centre held sideways. The plane waves faded out smoothly about a cutoff of 450 eV, with Gaussian smearing of 0.2 eV, and energies are taken to zero width. It was relaxed on 4×4×1 k-points, and its energy is on 7×7×2. The DFT code's search for lower electronic states ran on each final structure, on the coarser mesh, and included magnetic ones. PBEsol and RPBE repeated the main sites as single points on r²SCAN's structures, at 360 and 360 eV. The structures were scaled by 0.995 for PBEsol and 1.014 for RPBE, which brings the pure host to that functional's own volume. There is no spin–orbit coupling, and no vibration or temperature. Neighbours are listed out to 3.28 Å, or to 1.22 times the nearest one's distance if that is more.", "known_errors": "These segregation energies haven't been checked against measurements. Wider or longer cells, or denser k-meshes, moved the energies of ten substitutional solutes in nonmagnetic elemental metals by 0.005 eV (5%) on average, and at most by 0.02. Larger cells weren't tried in compounds. A search with three times the starts and no symmetry changed one of 13 cases drawn at random, none of them an interstitial, by over 0.01 eV. That was Ni in TiN, by 0.06, which can leave its site in several directions. A metal's expansion is an estimate, corrected by the finer mesh's stress and a guessed stiffness, and can differ by 0.05 Å from its relaxed structure's.", "doubts": ["Some of these results are doubtful; see the notes after them."], "segregation_energy_on_the_site_nearest_the_fault's_middle_eV": {"r2SCAN": -0.358, "PBEsol": -0.357, "RPBE": -0.328}, "agreement": "The methods agree on the sign. They span 0.03, or 9% of their mean size.", "sites": [{"height_ang": -1.14, "segregation_energy_eV": {"r2SCAN": -0.358, "PBEsol": -0.357, "RPBE": -0.328}, "r2SCAN": {"without_the_guest": {"neighbours_ang": "2 Rh at 2.649, 3 Rh at 2.680, 6 Rh at 2.688, 1 Rh at 3.193", "bader_charge_e": -0.01}, "neighbours_ang": "4 Rh at 2.328, 2 Rh at 2.801, 1 Rh at 2.806, 1 Rh at 2.938, 1 Rh at 2.943, 2 Rh at 3.120, 1 Rh at 3.253", "move_off_the_site_ang": 0.58, "bader_charge_e": -0.34, "segregation_on_the_coarser_mesh_eV": -0.35}}, {"height_ang": -3.32, "segregation_energy_eV": {"r2SCAN": -0.167, "PBEsol": -0.171, "RPBE": -0.15}, "r2SCAN": {"without_the_guest": {"neighbours_ang": "3 Rh at 2.680, 9 Rh at 2.687", "bader_charge_e": 0.01}, "neighbours_ang": "1 Rh at 2.236, 1 Rh at 2.368, 1 Rh at 2.376, 1 Rh at 2.466, 1 Rh at 2.472, 1 Rh at 2.764, 1 Rh at 2.780, 2 Rh at 3.011, 2 Rh at 3.111", "move_off_the_site_ang": 0.61, "bader_charge_e": -0.31, "segregation_on_the_coarser_mesh_eV": -0.17}}, {"height_ang": -5.52, "segregation_energy_eV": {"r2SCAN": 0.013}, "r2SCAN": {"without_the_guest": {"neighbours_ang": "12 Rh at 2.687", "bader_charge_e": 0.0}, "neighbours_ang": "1 Rh at 2.316, 1 Rh at 2.331, 1 Rh at 2.372, 1 Rh at 2.394, 1 Rh at 2.611, 1 Rh at 2.728, 1 Rh at 2.782, 1 Rh at 2.899, 1 Rh at 3.073, 1 Rh at 3.093, 1 Rh at 3.141, 1 Rh at 3.163", "move_off_the_site_ang": 0.55, "bader_charge_e": -0.34, "segregation_on_the_coarser_mesh_eV": 0.006}}, {"height_ang": -7.71, "segregation_energy_eV": {"r2SCAN": 0.009}, "r2SCAN": {"without_the_guest": {"neighbours_ang": "12 Rh at 2.688", "bader_charge_e": 0.0}, "neighbours_ang": "1 Rh at 2.315, 1 Rh at 2.329, 1 Rh at 2.374, 1 Rh at 2.393, 1 Rh at 2.623, 1 Rh at 2.734, 1 Rh at 2.778, 1 Rh at 2.899, 1 Rh at 3.075, 1 Rh at 3.090, 1 Rh at 3.143, 1 Rh at 3.163", "move_off_the_site_ang": 0.55, "bader_charge_e": -0.34, "segregation_on_the_coarser_mesh_eV": 0.009}}, {"height_ang": -9.91, "role": "the reference", "stands_at_eV": 0.0, "r2SCAN": {"without_the_guest": {"neighbours_ang": "12 Rh at 2.688", "bader_charge_e": 0.0}, "neighbours_ang": "1 Rh at 2.319, 1 Rh at 2.325, 1 Rh at 2.378, 1 Rh at 2.386, 1 Rh at 2.624, 1 Rh at 2.747, 1 Rh at 2.770, 1 Rh at 2.898, 1 Rh at 3.078, 1 Rh at 3.084, 1 Rh at 3.144, 1 Rh at 3.152", "move_off_the_site_ang": 0.54, "bader_charge_e": -0.34}}], "change_in_the_fault's_energy_for_each_percent_of_those_sites_mJ_per_m2": {"about": "It's an estimate for dilute guests spread at random, with no segregation. One part sums the energies on the 6 atomic planes of Rh nearest the fault, and is uncertain by about 1.4, from the reference alone. The other is from the fault's own stress, as each per cent changes the lattice by +0.05%, taken as alike along all axes.", "r2SCAN": -26.4, "its_parts": {"from_the_sites": -26.2, "from_the_lattice": -0.2}}, "relaxation_volume_at_the_reference_from_the_cell's_pressure_r2SCAN_ang3": 2.0, "clean_fault_r2SCAN": {"energy_mJ_per_m2": 496, "expansion_along_the_normal_ang": 0.06, "volume_for_each_site_ang3": 13.77}, "perfect_crystal_r2SCAN": {"space_group": "Fm-3m (225)", "unstrained_cell_to_which_the_indices_refer": {"a_ang": 3.801, "b_ang": 3.801, "c_ang": 3.801, "alpha": 90.0, "beta": 90.0, "gamma": 90.0}, "bulk_modulus_at_fixed_shape_and_sites_GPa": 281}, "structures_r2SCAN": {"about": "The atoms are those nearest the guest, in Å from it, with z along the fault's normal.", "cell_ang": [[8.063, -4.655, 0.0], [0.0, 9.311, 0.0], [-0.591, 1.21, 22.007]], "at_a_height_of_-1.14_ang": ["S 0.000 0.000 0.000", "Rh 2.279 -0.246 -0.395", "Rh 0.927 2.097 -0.397", "Rh -0.973 0.999 1.864", "Rh 0.377 -1.344 1.864", "Rh -1.785 2.117 -0.414", "Rh 0.942 -2.606 -0.412", "Rh 1.759 1.016 1.937", "Rh 0.965 -0.994 -2.591", "Rh -0.379 1.336 -2.595", "Rh -1.745 -2.556 -0.397", "Rh -3.086 -0.233 -0.399", "Rh -1.713 -0.988 -2.583", "Rh -2.330 -1.345 1.887", "Rh 2.311 1.334 -2.582", "Rh 0.384 3.343 1.901", "Rh 3.088 -1.338 1.903", "Rh -0.373 -3.302 -2.571", "Rh -3.047 1.328 -2.571", "Rh 3.641 2.102 -0.379", "Rh -0.963 -0.556 4.075", "Rh -3.652 0.995 1.888", "Rh -0.964 -3.661 1.889", "Rh 3.638 -2.541 -0.386", "Rh -0.382 4.422 -0.387", "Rh -2.294 3.326 1.893", "Rh 1.734 -3.650 1.893", "Rh 0.383 1.773 4.086", "Rh 1.728 -0.557 4.086", "Rh 0.979 3.670 -2.576"], "at_the_reference": ["S 0.000 0.000 0.000", "Rh -1.361 -0.411 -1.832", "Rh 1.378 -0.408 -1.828", "Rh -1.336 -1.923 0.415", "Rh 1.354 -1.920 0.418", "Rh 0.010 1.937 -1.771", "Rh -2.681 0.421 0.423", "Rh 2.705 0.420 0.424", "Rh 0.009 -1.183 2.646", "Rh -1.343 2.738 0.414", "Rh 1.361 2.736 0.415", "Rh -1.328 1.146 2.609", "Rh 1.348 1.147 2.609", "Rh 0.010 -2.757 -1.808", "Rh -2.676 1.931 -1.782", "Rh 2.694 1.931 -1.781", "Rh -2.673 -1.171 2.605", "Rh 2.690 -1.172 2.605", "Rh 0.009 -1.185 -4.016", "Rh -2.689 -2.742 -1.806", "Rh 2.706 -2.743 -1.804", "Rh 0.009 -4.269 0.399", "Rh 0.008 3.454 2.593", "Rh -1.336 1.144 -3.996", "Rh 1.353 1.143 -3.996", "Rh 4.042 -0.410 -1.796", "Rh -4.007 -1.943 0.404", "Rh -1.333 -3.516 2.595", "Rh 1.351 -3.517 2.595", "Rh -1.335 4.249 -1.795"]}, "notes_on_the_results": {"doubts": ["The guest lies 0.54 Å off its site at the reference, and not every direction was tried at each site. "]}, "run_times": ["r²SCAN relaxation of the perfect crystal, in the DFT code (1 atoms): 13 s on 8 vCPUs (AMD EPYC).", "r²SCAN single points of the perfect crystal, in the DFT code (10 atoms): 175 s on 8 vCPUs (AMD EPYC).", "r²SCAN relaxations and single points along a slip, in the DFT code, 2 runs (10 atoms): 179 to 1,861 s each on 16 vCPUs (AMD EPYC).", "a search of a guest's sites and forms on the learned potential PET-MAD (120 atoms): 90 s on 16 vCPUs (AMD EPYC).", "r²SCAN runs of the wide cell without a guest, in the DFT code, 2 runs (120 atoms): 190 to 1,125 s each on 16 vCPUs (AMD EPYC).", "r²SCAN relaxation and single point of a guest at one site, in the DFT code, 10 runs (120 atoms): 1,618 to 4,439 s each on 16 vCPUs (AMD EPYC, Intel Xeon).", "PBEsol search for the perfect crystal's volume, in the DFT code (1 atoms): 7 s on 8 vCPUs (AMD EPYC).", "PBEsol single points on r²SCAN's structures, in the DFT code, 3 runs (120 atoms): 735 to 1,265 s each on 16 vCPUs (AMD EPYC, Intel Xeon, Intel Xeon 6975P-C).", "RPBE search for the perfect crystal's volume, in the DFT code (1 atoms): 8 s on 8 vCPUs (AMD EPYC).", "RPBE single points on r²SCAN's structures, in the DFT code, 3 runs (120 atoms): 739 to 2,074 s each on 16 vCPUs (AMD EPYC, Intel Xeon)."]}